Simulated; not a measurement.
{"formula": "Ta8Nb21", "space_group": "I4/m", "property": "orbital make-up of the electronic states", "method": {"name": "r²SCAN, with Löwdin's projections of the states", "program": "our DFT code", "known_error": "In our tests on 61 crystals, our DFT code and VASP agreed within 0.05 eV on a centre and 1 point on a share nine times in ten, but another choice of orbitals often changes a share by 10 to 60% of itself, and typically moves a centre by 0.1 eV, or by 0.3 for an early metal's d and 0.7 for a metal's p."}, "notes": ["Our DFT code projects the states on free atoms' orbitals, made orthogonal by Löwdin's method, and our own script averages over energy, so counts and shares are approximate.", "A shell's centre is the mean energy of the middle 80% of its filled states, over all its element's atoms, and its marks are the means around their 10% and 90% points. Its count includes its share of the bonds, so a formally empty shell has one too.", "Energies are from the Fermi level, and states are counted down to −17 eV. A shell may have gaps between its marks, so its centre is a mean and needn't be a level. Weight in a distant band can pull a mark far out, and the centre too.", "Densities of states are of both spins, and are converged to about 5%, except beside narrow peaks and in dips. Those at the Fermi level are averaged over about 0.1 eV, so beside a steep edge they take in its tail.", "The rest of the states lies in shells that aren't named, such as most elements' outer s, or in no orbital, as between the atoms. Most metals' empty p shells aren't projected on, so their neighbours' counts and shares take in part of that weight.", "These states are calculated without spin–orbit coupling, which would split Ta 5d."], "structure": {"cell": {"a": 17.813, "c": 3.295}, "sites": [["Ta", "8h", 0.104, 0.241, 0], ["Ta", "8h", 0.3804, 0.5517, 0], ["Nb", "2a", 0, 0, 0], ["Nb", "8h", 0.0348, 0.4133, 0], ["Nb", "8h", 0.0688, 0.8266, 0], ["Nb", "8h", 0.1372, 0.6554, 0], ["Nb", "8h", 0.2074, 0.4838, 0], ["Nb", "8h", 0.2753, 0.3104, 0]], "relaxed_in": "r²SCAN", "starting_structure": "a guess, made by putting other elements into another crystal's structure, and relaxing or resizing it with learned potentials"}, "values": {"filled_shells": {"Ta 5d": {"electrons_per_atom": 3.9, "centre_eV": -1.69, "lower_mark_eV": -3.4, "upper_mark_eV": -0.3}, "Nb 4d": {"electrons_per_atom": 4.3, "centre_eV": -1.65, "lower_mark_eV": -3.4, "upper_mark_eV": -0.3}}, "states_at_the_fermi_level_per_eV_per_atom": 1.35, "mean_states_per_eV_per_atom_in_ranges_from_the_fermi_level": {"−1.5 to 0 eV": 1.53, "−0.3 to 0 eV": 1.68, "0 to 0.3 eV": 1.15, "0 to 1.5 eV": 0.63}, "shares_at_the_fermi_level_percent": {"Nb 4d": 62, "Ta 5d": 23, "the rest": 14}, "states_at_the_fermi_level_per_eV_per_atom_of_its_element": {"Ta 5d": 1.15, "Nb 4d": 1.16}}, "ground_state": {"method": "r²SCAN", "program": "our DFT code", "energy_above_hull_meV_per_atom": 2, "magnetic_order": "none"}, "notes_on_the_results": {"notes": ["Within 1.5 eV of the Fermi level the density of states, per eV and atom and averaged over about 0.1 eV, is highest (2.18) at −1.45 eV. It stays above half of that from −1.73 to +0.23 eV, which reaches beyond those 1.5 eV. Within 1.5 eV of the Fermi level it is lowest (0.38) at +1.10 eV."]}, "run_times": {"this_property": ["Our DFT code, r²SCAN single point with density of states (29 atoms, 11×11×11 k-mesh, 20×20×20 k-mesh for the density of states): 24 min on 16 vCPUs (Intel Xeon)."]}}